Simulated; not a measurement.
{"subject": "A substitution in water: the Ge–O bond of GeH₃–OH, attacked in water by OH⁻, with 3 further water molecules", "context": "The molecule can be a dissolved product of etching. The etchant is met in TMAH, KOH and ammonia baths. Clusters and etchants are crossed systematically, so this needn't be a workable etch, and one step's rate isn't a film's etch rate.", "cluster_smiles": "[GeH3:1][OH:2]", "etchant_smiles": "[OH-:3]", "numbered_atoms": "1 is the centre, 2 leaves it, and 3 or an atom like it attacks. Protons on N, O, S and halogens are free to move, so the names are of the starting forms.", "total_charge": -1, "method": {"search": "A learned potential (OrbMol-v2), with a correction for the solvent that we fitted to DFT, searched at random for the complexes, intermediates and saddles, with protons passing directly or by way of the other molecules. It kept only paths on which the named etchant breaks the named bond, though a water may bind the centre too, and which leave the cluster's other bonds whole. So an attack by another of the molecules, on another bond or on a capping group may be faster. Most of that search ran on a quicker network that we taught to copy the potential, which then refined the lowest. All structures are closed shells, so no path by way of radicals, or of the solid's own electrons and holes, was searched.", "structures_and_vibrations": "B3LYP-D4 in PySCF, in a C-PCM continuum of water with SMD's radii (but at least 2 Å for metals), then converged the lowest candidates, followed each saddle downhill to both its ends by relaxations in short steps, and gave the vibrations, by differences of its forces. Its basis is def2-SVP on H to F, and def2-TZVP on heavier atoms without the main groups' f functions, with diffuse functions on N, chalcogens and halogens. Every structure, vibration and energy here is from DFT or beyond. ", "energies": "Final energies are single points by PySCF, in the def2-TZVPD basis with density fitting, in SMD's continuum of water at 25 °C, with SMD18's radii for Br and I and at least 2 Å for each metal. Elements past Kr have def2's scalar-relativistic core potentials, and there is no other relativity, no spin–orbit coupling and no counterpoise correction. The second continuum is C-PCM, with 1.2 times the van der Waals radii (1.32 Å for H, and at least 2.4 Å for metals) and no surface tensions. The values in a vacuum are on the same structures. There most ions with two or more negative charges don't bind their last electrons, which only the basis holds in. CCSD(T) is a composite estimate of its basis limit in a vacuum, with ωB97M-V's solvation energy added: Hartree–Fock in quadruple zeta, MP2's correlation extrapolated from triple and quadruple zeta (both by PySCF), and Psi4's DLPNO-CCSD(T) less its local MP2 in triple zeta, with its normal cut-offs, but for a tight one on pairs and looser ones on triples. The bases are jun-cc-pV(n+d)Z for H, B to F and Al to Cl, cc-pwCVnZ for the d block, and aug-cc-pwCVnZ less its highest diffuse shell for the heavier p block, with core potentials from Cu on. The d block's outer cores and the heavier p block's d shells are correlated, and other cores are frozen. On 14 small reactions of ours, the local approximation was 0.014 eV (0.6% of their mean size) from canonical CCSD(T) on average, and at most 0.04 eV (3%), and bound every complex a little too weakly.", "charges_and_bond_orders": "Charges, Wiberg's bond orders (both in intrinsic atomic orbitals) and frontier levels are ωB97M-V's in SMD. Atoms are numbered by their lines in that point's own structure, and angles are in degrees.", "free_energies": "A free energy adds to each method's energy the zero-point and thermal terms of a rigid rotor and harmonic oscillator, with Grimme's free-rotor entropy for soft modes, at 1 mol/L. Each state is the lowest arrangement that was found for it, with no symmetry number or entropy of conformers, so values are for one bond. Changes of conformer and of hydrogen bonds, the moves of protons away from an intermediate's centre or within the reactants' and products' complexes, and a metal's uptake of water are all taken to be fast.", "barriers_and_rates": "The barrier is the largest rise in free energy along the path, from the separate reactants, their complex, or any intermediate that is reached before that rise's top. B3LYP-D4, with estimated thermal terms, judges which minima off the path are so reached. But where such a minimum seemed deep enough to raise the barrier, and its way in lay within about 30 kJ/mol of that top, ωB97M-V at 25 °C settles it for all methods. Every method's barrier is along the path that is lowest by ωB97M-V, which needn't be its own lowest. Rates are Eyring's, with no tunnelling or recrossing. The continuum is that of pure water at 25 °C at every temperature, which is a rough stand-in for a hot or concentrated bath, and its own entropy is counted in the energy. Bringing molecules together costs a gas's entropy here, so a barrier from the separate reactants probably grows too fast with temperature, by roughly 15 kJ/mol in 100 K, and these rates give no reliable activation energy."}, "known_errors": "These calculations missed their check against measurements, in every method. On 31 measured rates of molecules in water, ωB97M-V's barriers are 13 kJ/mol (17%) off on average, which is over a hundredfold in rate. It orders 49 of 53 clearly different pairs of molecules' rates rightly, but its differences are about as far off as the measured ones are large. Against 19 etch rates of Si, Ge and their compounds, each taken as one site's barrier, it's 27 kJ/mol (30%) off, and orders only 16 of 21 clear pairs rightly, so it doesn't predict selectivities. Its 22 activation energies are 30 kJ/mol (51%) too low on average. No molecule tested an oxidation, fluoride's attack on Si, or any bond of Si or Ge but Si–O, and nothing tested HfO₂, ZrO₂, a low-k film or any III–V compound but AlN. Water's own path also runs in such a bath, so a barrier above water's doesn't mean that this etchant slows the step. In our own tests, three new searches in place of the one, with an earlier and less thorough way of following them up, moved 102 barriers by 4 kJ/mol (6%) on average, 13 of them by over 10, and by at most 26. Converging and vibrating the structures again in a triple-zeta basis on every atom moved 21 smaller cases' barriers by 1.2 kJ/mol (1.4%) on average, and by at most 4. The forces leave out the grid's response. Adding it, on a finer grid, moved 34 structures' free energies by 0.3 kJ/mol on average (0.4% of a typical barrier), and by at most 3.", "separate_reactants": {"about": "The zero of every level is the cluster alone at 1 mol/L, and the etchant together with its waters at 1 mol/L, each in the continuum.", "cluster": {"centre": "Ge2", "centre's_charge": 0.84, "centre's_neighbours": [{"atoms": "Ge2–O1", "group": "OH, which leaves", "length_ang": 1.828, "bond_order": 0.74, "charge": -0.9, "hydrogen_bonds_accepted": 0}, {"atoms": "Ge2–H4", "group": "H", "length_ang": 1.539, "bond_order": 0.93, "charge": -0.12, "angle_from_the_leaving_atom": 108}, {"atoms": "Ge2–H5", "group": "H", "length_ang": 1.533, "bond_order": 0.95, "charge": -0.1, "angle_from_the_leaving_atom": 103}, {"atoms": "Ge2–H6", "group": "H", "length_ang": 1.539, "bond_order": 0.93, "charge": -0.12, "angle_from_the_leaving_atom": 108}], "highest_filled_eV": -10.679, "lowest_empty_eV": 1.198}, "etchant_with_its_waters": {"molecules": "OH⁻ + 3 H₂O", "highest_filled_eV": -9.85}}, "mechanism": "associative: the centre takes a new group, and the bond breaks afterwards", "lowest_path_found": [{"point": "the reactants' complex", "molecules": "GeH₃O⁻ + 4 H₂O", "free_energy_at_25_C_kJ_per_mol": {"ωB97M-V": 15.1, "PBE0-D3(BJ)": 10.3, "r²SCAN-D4": 6.3, "LC-ωPBE-D3(BJ)": 17.0, "CCSD(T)": 12.0, "ωB97M-V in C-PCM": 5.7}, "energy_without_thermal_terms_by_ωB97M-V_kJ_per_mol": -40.1, "centre": "Ge1", "centre's_charge": 0.79, "centre's_neighbours": [{"atoms": "Ge1–O2", "group": "O, which leaves", "length_ang": 1.774, "bond_order": 0.88, "charge": -0.97, "hydrogen_bonds_accepted": 3}, {"atoms": "Ge1–H7", "group": "H", "length_ang": 1.55, "bond_order": 0.92, "charge": -0.14, "angle_from_the_leaving_atom": 110}, {"atoms": "Ge1–H8", "group": "H", "length_ang": 1.55, "bond_order": 0.92, "charge": -0.14, "angle_from_the_leaving_atom": 110}, {"atoms": "Ge1–H9", "group": "H", "length_ang": 1.55, "bond_order": 0.92, "charge": -0.14, "angle_from_the_leaving_atom": 110}]}, {"point": "saddle 1", "what": "Between the two ends of its descents, Ge1–O4 forms and H12 moves from O4 to O3.", "unstable_mode_per_cm": "678i", "that_mode_mostly_changes": ["O3–H12", "O4–H12"], "free_energy_at_25_C_kJ_per_mol": {"ωB97M-V": 39.1, "PBE0-D3(BJ)": 38.4, "r²SCAN-D4": 32.6, "LC-ωPBE-D3(BJ)": 42.9, "CCSD(T)": 46.1, "ωB97M-V in C-PCM": 32.1}, "energy_without_thermal_terms_by_ωB97M-V_kJ_per_mol": -9.4, "centre": "Ge1", "centre's_charge": 0.8, "centre's_neighbours": [{"atoms": "Ge1–O2", "group": "OH, which leaves", "length_ang": 1.881, "bond_order": 0.63, "charge": -0.94, "hydrogen_bonds_accepted": 0}, {"atoms": "Ge1–O4", "group": "OH₂", "length_ang": 2.511, "bond_order": 0.18, "charge": -0.82, "hydrogen_bonds_accepted": 1, "angle_from_the_leaving_atom": 178}, {"atoms": "Ge1–H7", "group": "H", "length_ang": 1.53, "bond_order": 0.94, "charge": -0.11, "angle_from_the_leaving_atom": 97}, {"atoms": "Ge1–H8", "group": "H", "length_ang": 1.535, "bond_order": 0.93, "charge": -0.12, "angle_from_the_leaving_atom": 102}, {"atoms": "Ge1–H9", "group": "H", "length_ang": 1.533, "bond_order": 0.93, "charge": -0.13, "angle_from_the_leaving_atom": 102}], "other_changing_bonds": [{"atoms": "O3–H12", "length_ang": 1.267, "bond_order": 0.39}, {"atoms": "O4–H12", "length_ang": 1.165, "bond_order": 0.48}]}, {"point": "intermediate 1", "what": "an adduct", "molecules": "GeH₅O₂⁻ + 3 H₂O", "free_energy_at_25_C_kJ_per_mol": {"ωB97M-V": 30.9, "PBE0-D3(BJ)": 33.4, "r²SCAN-D4": 28.3, "LC-ωPBE-D3(BJ)": 38.0, "CCSD(T)": 39.7, "ωB97M-V in C-PCM": 21.8}, "energy_without_thermal_terms_by_ωB97M-V_kJ_per_mol": -33.1, "centre": "Ge1", "centre's_charge": 0.79, "centre's_neighbours": [{"atoms": "Ge1–O2", "group": "OH, which leaves", "length_ang": 2.041, "bond_order": 0.44, "charge": -0.93, "hydrogen_bonds_accepted": 1}, {"atoms": "Ge1–O4", "group": "OH", "length_ang": 2.04, "bond_order": 0.44, "charge": -0.93, "hydrogen_bonds_accepted": 1, "angle_from_the_leaving_atom": 176}, {"atoms": "Ge1–H7", "group": "H", "length_ang": 1.539, "bond_order": 0.92, "charge": -0.14, "angle_from_the_leaving_atom": 91}, {"atoms": "Ge1–H8", "group": "H", "length_ang": 1.539, "bond_order": 0.92, "charge": -0.14, "angle_from_the_leaving_atom": 87}, {"atoms": "Ge1–H9", "group": "H", "length_ang": 1.541, "bond_order": 0.92, "charge": -0.14, "angle_from_the_leaving_atom": 92}]}, {"point": "saddle 2", "what": "Between the two ends of its descents, Ge1–O2 breaks and H16 moves from O3 to O2.", "unstable_mode_per_cm": "630i", "that_mode_mostly_changes": ["O3–H16", "O2–H16"], "free_energy_at_25_C_kJ_per_mol": {"ωB97M-V": 39.1, "PBE0-D3(BJ)": 38.5, "r²SCAN-D4": 31.9, "LC-ωPBE-D3(BJ)": 43.4, "CCSD(T)": 47.7, "ωB97M-V in C-PCM": 32.2}, "energy_without_thermal_terms_by_ωB97M-V_kJ_per_mol": -11.6, "centre": "Ge1", "centre's_charge": 0.79, "centre's_neighbours": [{"atoms": "Ge1–O2", "group": "OH₂, which leaves", "length_ang": 2.348, "bond_order": 0.24, "charge": -0.85, "hydrogen_bonds_accepted": 0}, {"atoms": "Ge1–O5", "group": "OH", "length_ang": 1.919, "bond_order": 0.57, "charge": -0.91, "hydrogen_bonds_accepted": 1, "angle_from_the_leaving_atom": 175}, {"atoms": "Ge1–H7", "group": "H", "length_ang": 1.533, "bond_order": 0.93, "charge": -0.13, "angle_from_the_leaving_atom": 80}, {"atoms": "Ge1–H8", "group": "H", "length_ang": 1.529, "bond_order": 0.94, "charge": -0.12, "angle_from_the_leaving_atom": 83}, {"atoms": "Ge1–H9", "group": "H", "length_ang": 1.534, "bond_order": 0.93, "charge": -0.12, "angle_from_the_leaving_atom": 85}], "other_changing_bonds": [{"atoms": "O2–H16", "length_ang": 1.159, "bond_order": 0.49}, {"atoms": "O3–H16", "length_ang": 1.277, "bond_order": 0.38}]}, {"point": "the products' complex", "molecules": "GeH₃O⁻ + 4 H₂O", "free_energy_at_25_C_kJ_per_mol": {"ωB97M-V": 13.7, "PBE0-D3(BJ)": 8.9, "r²SCAN-D4": 4.9, "LC-ωPBE-D3(BJ)": 15.6, "CCSD(T)": 10.6, "ωB97M-V in C-PCM": 4.2}, "energy_without_thermal_terms_by_ωB97M-V_kJ_per_mol": -40.0, "centre": "Ge1", "centre's_charge": 0.79, "centre's_neighbours": [{"atoms": "Ge1–O2", "group": "OH₂, which leaves", "length_ang": 3.795, "bond_order": 0, "charge": -0.84, "hydrogen_bonds_accepted": 1}, {"atoms": "Ge1–O5", "group": "O", "length_ang": 1.774, "bond_order": 0.88, "charge": -0.97, "hydrogen_bonds_accepted": 3}, {"atoms": "Ge1–H7", "group": "H", "length_ang": 1.55, "bond_order": 0.92, "charge": -0.14}, {"atoms": "Ge1–H8", "group": "H", "length_ang": 1.55, "bond_order": 0.92, "charge": -0.14}, {"atoms": "Ge1–H9", "group": "H", "length_ang": 1.55, "bond_order": 0.92, "charge": -0.14}], "imaginary_modes_counted_as_real_per_cm": ["37i"]}], "barrier": {"at_25_C_kJ_per_mol": {"ωB97M-V": 39.1, "PBE0-D3(BJ)": 38.5, "r²SCAN-D4": 32.6, "LC-ωPBE-D3(BJ)": 43.4, "CCSD(T)": 47.7, "ωB97M-V in C-PCM": 32.2}, "range_over_the_methods_kJ_per_mol": 15.5, "that_range_as_percent_of_ωB97M-V's_barrier": 40, "by_ωB97M-V_it_runs": "from the separate reactants to saddle 2", "its_parts_by_ωB97M-V_kJ_per_mol": {"energy_in_a_vacuum": -50.1, "the_continuum": 38.5, "zero_point_energy": 3.4, "thermal_enthalpy": -2.2, "minus_T_times_entropy": 49.6}, "the_same_rise_by_the_structures'_B3LYP-D4_kJ_per_mol": 40.8}, "rates": [{"celsius": 25, "barrier_by_ωB97M-V_kJ_per_mol": 39.1, "log10_of_the_rate_per_second_with_1_mol_per_L_of_etchant": {"ωB97M-V": 5.9, "PBE0-D3(BJ)": 6.0, "r²SCAN-D4": 7.1, "LC-ωPBE-D3(BJ)": 5.2, "CCSD(T)": 4.4, "ωB97M-V in C-PCM": 7.2}, "log10_of_the_dilute_rate_constant_from_the_separate_reactants_by_ωB97M-V_L_per_mol_s": 5.9}, {"celsius": 80, "barrier_by_ωB97M-V_kJ_per_mol": 48.0, "log10_of_the_rate_per_second_with_1_mol_per_L_of_etchant": {"ωB97M-V": 5.8, "PBE0-D3(BJ)": 5.9, "r²SCAN-D4": 6.7, "LC-ωPBE-D3(BJ)": 5.1, "CCSD(T)": 4.5, "ωB97M-V in C-PCM": 6.8}}], "starts_in_the_search": 9741, "series": ["Ge–OH, with H or SiH₃ on the centre, in which what changes is the number of SiH₃ groups on the centre", "Ge–OH, with H or GeH₃ on the centre, in which what changes is the number of GeH₃ groups on the centre", "GeH₃–OH with each etchant"], "structures_ang": {"the separate cluster": ["O -0.482 -0.169 1.288", "Ge -0.008 0.137 -0.451", "H 0.224 -0.626 1.773", "H 1.264 1.003 -0.460", "H -1.227 0.875 -1.015", "H 0.228 -1.221 -1.135"], "the reactants' complex": ["Ge -1.504 -0.005 -1.908", "O -0.403 0.162 -0.528", "O 0.392 2.580 0.088", "O 1.909 -1.001 -0.568", "O -1.137 -0.592 1.837", "O 1.483 -1.555 2.152", "H -2.838 -0.648 -1.450", "H -0.861 -0.902 -2.996", "H -1.804 1.388 -2.521", "H 0.081 1.650 -0.160", "H 1.047 2.440 0.788", "H 2.561 -0.306 -0.740", "H 1.003 -0.531 -0.608", "H -1.336 0.216 2.332", "H -0.901 -0.276 0.895", "H 0.554 -1.229 2.166", "H 1.755 -1.391 1.221"], "saddle 1": ["Ge 1.059 1.439 1.200", "O 2.641 1.876 2.119", "O -0.144 -0.167 -2.144", "O -0.999 0.866 -0.118", "O -1.863 -1.544 0.821", "O -0.361 -2.647 -1.316", "H 1.285 2.351 -0.007", "H -0.027 1.862 2.199", "H 1.215 -0.069 0.975", "H 2.705 1.388 2.954", "H 0.780 0.102 -2.244", "H -0.587 0.416 -1.111", "H -1.537 1.639 -0.343", "H -1.398 -2.066 0.131", "H -1.649 -0.613 0.559", "H -0.874 -3.124 -1.985", "H -0.247 -1.709 -1.687"], "intermediate 1": ["Ge -0.032 0.795 1.237", "O 1.991 0.543 1.343", "O -2.402 -0.420 -1.211", "O -2.051 0.956 1.000", "O 2.391 -0.996 -0.749", "O 0.061 -1.195 -2.314", "H -0.254 -0.726 1.319", "H 0.216 1.504 -0.107", "H -0.055 1.629 2.532", "H 2.226 0.068 2.155", "H -2.892 -1.215 -0.957", "H -2.315 0.118 -0.358", "H -2.302 1.884 0.870", "H 3.062 -0.561 -1.296", "H 2.289 -0.404 0.064", "H 0.815 -1.079 -1.693", "H -0.747 -0.900 -1.837"], "saddle 2": ["Ge 1.054 -0.916 -0.658", "O -0.632 -0.611 -2.263", "O -2.132 0.835 -1.005", "O 1.123 0.569 2.629", "O 2.361 -1.041 0.742", "O -1.324 1.293 1.447", "H -0.133 -1.548 0.077", "H 1.163 0.606 -0.757", "H 1.735 -1.760 -1.744", "H -0.277 -0.111 -3.013", "H -1.630 1.115 0.494", "H -2.246 1.673 -1.476", "H 0.280 0.787 2.171", "H 1.601 -0.028 2.004", "H 2.458 -1.955 1.051", "H -1.351 0.107 -1.705", "H -2.052 0.982 2.005"], "the products' complex": ["Ge -1.038 -2.149 0.424", "O 2.205 -0.196 0.156", "O -0.975 0.938 -1.786", "O 1.720 1.729 -1.828", "O -0.362 -0.517 0.264", "O -0.835 1.186 2.197", "H 0.105 -3.196 0.471", "H -1.868 -2.256 1.729", "H -1.958 -2.464 -0.783", "H 2.468 0.158 1.018", "H -0.788 0.346 -0.975", "H 0.754 1.550 -1.890", "H 2.011 1.105 -1.124", "H -1.593 1.613 -1.470", "H 1.200 -0.363 0.233", "H -0.385 1.994 1.911", "H -0.659 0.521 1.454"]}, "run_times": ["search by a learned potential (OrbMol-v2) plus a model of solvation, 2 runs (11 to 17 atoms): 298 to 867 s each on 16 vCPUs (AMD EPYC).", "convergence of saddles, with the descents to their ends, by B3LYP-D4 in C-PCM water, in PySCF, 2 runs (17 atoms): 262 to 379 s each on 4 vCPUs (AMD EPYC).", "relaxation of the lowest candidates by B3LYP-D4 in C-PCM water, in PySCF, 6 runs (3 to 17 atoms): 17 to 235 s each on 4 vCPUs (AMD EPYC).", "vibrations by B3LYP-D4 in C-PCM water, in PySCF, 5 runs (17 atoms): 148 to 372 s each on 16 vCPUs (AMD EPYC, Intel Xeon).", "search by a learned potential (OrbMol-v2) plus a model of solvation, 2 runs (3 to 6 atoms): 10 to 14 s each on 4 vCPUs (AMD EPYC).", "vibrations by B3LYP-D4 in C-PCM water, in PySCF, 3 runs (3 to 11 atoms): 7 to 101 s each on 4 vCPUs (AMD EPYC).", "def2-TZVPD single points in PySCF, in four functionals in SMD water, and in ωB97M-V also in C-PCM and a vacuum, 8 runs (3 to 17 atoms): 18 to 328 s each on 4 vCPUs (AMD EPYC, Intel Xeon)."]}